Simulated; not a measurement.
{"film": "amorphous In–Ga–Zn oxide (In:Ga:Zn = 4:1:1)", "defect": "an added H₂ molecule", "series": "H₂ molecules in amorphous In–Ga–Zn oxide (In:Ga:Zn = 4:1:1), from site to site", "method": "Plane-wave PAW DFT in our DFT code, at the one k-point (¼, ¼, ¼) and at the film's own fixed lattice. r²SCAN found the structures, with the middle of a smooth cutoff at 330 eV in the searches and then at 540 eV. HSE06, DD-PBE0 and HISS are single points at those structures, at 510 eV. DD-PBE0 has 1/ε∞ = 0.257 of exact exchange, by the film's calculated ε∞, and HISS is a double range-separated hybrid. An even number of electrons was relaxed without spin, and then tested for a lower magnetic state in r²SCAN, but in the hybrids only at saddles with a narrow gap. \"HSE06, relaxed\" is no single point, but has each structure converged again in HSE06. At each charge DFT relaxed starting structures about the site, and for a full shell that stayed there a learned potential proposed more. The lowest form at the site was taken, which needn't be the lowest in the cell. Where hops were searched, it then settled, step by step, into any lower minimum that it reaches with its electrons kept, either over less than 0.2 eV or, if that minimum is no hop away, by a way no higher than its lowest hop. Values are for the settled form unless they say otherwise. Only intact H₂ was searched, and a split pair may lie lower. Its turning is treated as a harmonic vibration, which is crude in a wide void. A hop moves an O or H by over 1.5 Å to another site, or changes what an H is bonded to. It keeps any trapped electrons at every minimum and saddle on its way, and in r²SCAN has a barrier back of at least 0.15 eV. Its barrier is r²SCAN's highest saddle over the start, with no zero-point energy or correction for images. Where it has several, those within 0.1 eV of that one were tested too, and some lower ones, as where its prefactor is large. Its rate adds the waiting time over any of them that lengthens the wait by a quarter or more in some method. An untested one may still be the slowest. A rate is along that one way, and counts no time in any minimum but the start. A hop's end may fall further. A single hop may be undone, so these aren't the activation energies of diffusion. Climbing-image nudged elastic bands (NEBs) ran towards the likeliest neighbouring minima. A saddle was sought at each hump, and any that converged was relaxed down both sides, until saddles, or NEBs with no hump, joined the two ends, or a few rounds had run. The lowest hops found are given, with each sort of end in turn. Rates are from harmonic transition-state theory with quantum modes and no thermal expansion, times Skodje and Truhlar's tunnelling factor for a parabolic barrier. A prefactor is one saddle's rate divided by exp(−barrier/kT), so it includes the zero-point energy, which the barrier leaves out. Every method's rate has r²SCAN's prefactor, in which any other mode within 15 cm⁻¹ of zero counts as 15. The modes are the whole cell's, at the lower cutoff. Structures and charges are r²SCAN's. In, Ga and Zn count as bonded to O within 2.65, 2.35 and 2.5 Å, and to H within 2.45, 2.2 and 2.25. A bond to O is broken or made if it passes that by 0.15 Å on both sides. Coordinates are in Å from the O, the vacant site, the H or the middle of two H.", "film's_making": "The film is modelled by 7 cubic, periodic and stoichiometric cells of 174 atoms, with no surface and no hydrogen of their own. A learned potential cooled each from a melt, at 10 K/ps from 1,900 to 700 K, at no pressure. 1 more of this film's cells was dropped for beginning to crystallise. r²SCAN relaxed the cells to zero pressure, though a cube keeps a shear stress of about 1 GPa, and aged them: it put a vacancy (neutral, and +2) or a proton at each O, or a hydride beside each metal atom, relaxed, undid that and relaxed again, and kept any form that was over 0.04 eV lower with no O–O or metal–metal bond. A wider search can still find lower ones. A sputtered or ALD film isn't made so, and its structure may differ.", "known_errors": "At 34 sites r²SCAN's search was repeated with twice the effort and another seed. Of their 50 lowest barriers, 37 stayed within 0.05 eV. The rest moved by a median of 24%, and three several-fold, mostly as the defect began in another form. At the full cutoff and with opposite finite differences, 12 hops' r²SCAN prefactors moved by 0.08 of a decade (root mean square; 20%), but the harmonic approximation itself wasn't tested. Converged again in cells eight times as large, in r²SCAN at the lower cutoff, 61 barriers moved by 0.10 eV (root mean square; 12% of their mean), and most where the defect rearranges the film widely. Nine more had saddles whose filled level lay over r²SCAN's conduction edge or within 0.3 eV of it, and at least four of those ionised. Even with their electrons kept at the defect, the nine fell by 25% on average (17% in HSE06 at those structures), and two by over 75%. At the same structures, 31 r²SCAN barriers differed in VASP by 0.05 eV (root mean square; 6%). Against the RPA at the same structures, 36 barriers of defects with H were on average 12% lower in r²SCAN, and 7 to 8% in HSE06 and DD-PBE0, while HISS's scattered by 12%. For 24 of bare vacancies, the root mean square difference was 5% in HSE06 and DD-PBE0, 10% in r²SCAN and 14% in HISS.", "lab_check": "We found no measured barrier or rate that is known to be this defect's, so these values are unchecked. Models of films' anneals and transistors' drift that were built on like calculations have missed their tests against measurements.", "cell": {"atoms": "In48 Ga12 Zn12 O102", "side_Å": 13.18, "film's_density_g/cm³": 6.37}, "site": "cell 3, site 86, an O that was chosen beside its cell's widest void", "charges": [{"charge": "0", "start": {"hydrogen_is": "H₂", "hydrogen": [{"nearest_O_Å": 2.147, "other_H_Å": 0.747, "Bader_charge_e": 0.05}, {"nearest_O_Å": 2.213, "other_H_Å": 0.747, "Bader_charge_e": -0.07}]}, "search": "33 relaxations at neighbouring places, 35 NEBs and 36 saddles", "hops": [{"hop": "H₂ moves to another place", "saddles_on_the_way": 1, "H_moves_Å": [3.71, 3.91], "film's_change": {"furthest_move": "O by 0.22 Å"}, "saddle": {"its_unstable_mode_moves_most": "H", "hydrogen": [{"nearest_O_Å": 1.996, "its_metals": "In at 2.30 Å (4 O)", "other_H_Å": 0.754, "Bader_charge_e": 0.03}, {"nearest_O_Å": 2.149, "its_metals": "In at 2.35 Å (4 O)", "other_H_Å": 0.754, "Bader_charge_e": -0.04}], "atoms_within_3.5_Å_of_the_moving_H_xyz": "H 0.00 0.00 0.00; H -0.33 -0.57 0.38; O 1.18 1.55 0.43; In 1.51 0.02 1.73; Ga -2.24 0.75 -0.86; O -2.06 -1.08 -0.96; O -0.90 1.77 -1.62; O 0.11 -2.56 1.06; O -2.16 1.81 0.67; In -0.40 2.93 0.14; In -0.81 -2.80 -0.81; O 2.89 -1.14 0.54; O 0.64 -2.34 -2.19; O -0.83 1.02 3.10; Zn 2.34 -2.23 -1.17", "imaginary_wavenumber_cm⁻¹": 184}, "end": {"hydrogen_is": "H₂", "hydrogen": [{"nearest_O_Å": 2.201, "its_metals": "In at 2.42 Å (5 O)", "other_H_Å": 0.749, "Bader_charge_e": -0.06}, {"nearest_O_Å": 2.184, "other_H_Å": 0.749, "Bader_charge_e": 0.04}]}, "end_over_the_start_eV": {"r²SCAN": 0.16, "HSE06": 0.14, "DD-PBE0": 0.13, "HISS": 0.09, "HSE06, relaxed": 0.15}, "barrier_eV": {"r²SCAN": 0.46, "HSE06": 0.47, "DD-PBE0": 0.47, "HISS": 0.5, "HSE06, relaxed": 0.47}, "barrier's_range_across_methods": {"eV": 0.05, "percent_of_their_mean": 10}, "zero-point_change_eV": 0.02, "rates": {"100 °C": {"prefactor_THz": 1.5, "log10_of_the_rate_per_second": {"r²SCAN": 6.0, "HSE06": 5.8, "DD-PBE0": 5.8, "HISS": 5.4, "HSE06, relaxed": 5.8}, "range_in_decades": 0.7, "H's_rate_over_D's": 1.2}, "250 °C": {"prefactor_THz": 1.7, "log10_of_the_rate_per_second": {"r²SCAN": 7.8, "HSE06": 7.7, "DD-PBE0": 7.7, "HISS": 7.4, "HSE06, relaxed": 7.7}, "range_in_decades": 0.5, "H's_rate_over_D's": 1.3}, "400 °C": {"prefactor_THz": 1.8, "log10_of_the_rate_per_second": {"r²SCAN": 8.8, "HSE06": 8.7, "DD-PBE0": 8.7, "HISS": 8.5, "HSE06, relaxed": 8.8}, "range_in_decades": 0.4, "H's_rate_over_D's": 1.3}}}, {"hop": "from H₂ to one H on metal and a hydroxyl", "saddles_on_the_way": 1, "H_moves_Å": [0.95, 0.99], "film's_change": {"furthest_move": "O by 1.00 Å", "move_over_0.5_Å": "3 O", "bonds_broken": "1 In–O and 1 Zn–O", "bonds_made": "2 In–O"}, "saddle": {"its_unstable_mode_moves_most": "H", "hydrogen": [{"nearest_O_Å": 1.261, "next_O_Å": 2.65, "between_those_O_Å": 2.77, "nearest_O's_metals": "In at 2.10 Å (5 O), In at 2.25 Å (6 O), In at 2.29 Å (6 O)", "other_H_Å": 0.993, "Bader_charge_e": 0.4}, {"nearest_O_Å": 2.238, "its_metals": "Zn at 1.88 Å (4 O)", "other_H_Å": 0.993, "Bader_charge_e": -0.4}], "atoms_within_3.5_Å_of_the_moving_H_xyz": "H 0.00 0.00 0.00; H 0.11 -0.85 -0.51; O 0.00 0.91 0.87; In 0.33 -0.56 2.34; O -1.96 1.48 -0.99; Zn 1.16 -2.41 -0.48; O 1.90 1.15 -1.58; O 1.94 -1.50 1.30; In 1.65 2.35 0.19; In -1.49 2.60 0.76; O -0.89 -2.63 1.75; Ga -3.26 0.46 -0.19; O -3.00 -1.35 -0.30; In 3.40 -0.36 0.07", "imaginary_wavenumber_cm⁻¹": 975}, "end": {"hydrogen_is": "one H on metal and a hydroxyl", "hydrogen": [{"nearest_O_Å": 0.975, "next_O_Å": 2.15, "between_those_O_Å": 2.69, "nearest_O's_metals": "In at 2.12 Å (5 O), In at 2.33 Å (6 O), In at 2.52 Å (6 O)", "other_H_Å": 2.19, "Bader_charge_e": 0.6}, {"nearest_O_Å": 2.621, "its_metals": "Zn at 1.63 Å (3 O), In at 2.13 Å (5 O)", "other_H_Å": 2.19, "Bader_charge_e": -0.45}]}, "end_over_the_start_eV": {"r²SCAN": 0.0, "HSE06": 0.09, "DD-PBE0": 0.09, "HISS": 0.22, "HSE06, relaxed": 0.08}, "barrier_eV": {"r²SCAN": 0.54, "HSE06": 0.66, "DD-PBE0": 0.67, "HISS": 0.86, "HSE06, relaxed": 0.65}, "barrier's_range_across_methods": {"eV": 0.32, "percent_of_their_mean": 47}, "zero-point_change_eV": -0.08, "rates": {"100 °C": {"prefactor_THz": 140.0, "log10_of_the_rate_per_second": {"r²SCAN": 6.8, "HSE06": 5.2, "DD-PBE0": 5.0, "HISS": 2.5, "HSE06, relaxed": 5.4}, "range_in_decades": 4.3, "H's_rate_over_D's": 3.8}, "250 °C": {"prefactor_THz": 43.0, "log10_of_the_rate_per_second": {"r²SCAN": 8.4, "HSE06": 7.3, "DD-PBE0": 7.1, "HISS": 5.3, "HSE06, relaxed": 7.4}, "range_in_decades": 3.1, "H's_rate_over_D's": 2.8}, "400 °C": {"prefactor_THz": 23.0, "log10_of_the_rate_per_second": {"r²SCAN": 9.3, "HSE06": 8.4, "DD-PBE0": 8.3, "HISS": 6.9, "HSE06, relaxed": 8.5}, "range_in_decades": 2.4, "H's_rate_over_D's": 2.4}}}, {"hop": "from H₂ to one H on metal and a hydroxyl", "saddles_on_the_way": 1, "H_moves_Å": [1.59, 2.82], "film's_change": {"furthest_move": "O by 0.79 Å", "move_over_0.5_Å": "1 O and 1 Zn", "bonds_broken": "1 Zn–O", "bonds_made": "1 In–O and 1 Zn–O"}, "saddle": {"its_unstable_mode_moves_most": "H", "hydrogen": [{"nearest_O_Å": 2.237, "its_metals": "Zn at 1.81 Å (4 O)", "other_H_Å": 0.929, "Bader_charge_e": -0.37}, {"nearest_O_Å": 1.319, "next_O_Å": 2.67, "between_those_O_Å": 3.15, "nearest_O's_metals": "Zn at 1.99 Å (4 O), In at 2.19 Å (5 O), In at 2.26 Å (6 O)", "its_metals": "Zn at 2.10 Å (4 O)", "other_H_Å": 0.929, "Bader_charge_e": 0.35}], "atoms_within_3.5_Å_of_the_moving_H_xyz": "H 0.00 0.00 0.00; H -0.58 0.02 -0.73; O 0.82 0.23 1.01; Zn 0.20 -1.37 -1.58; In -0.87 1.19 2.03; In 2.29 1.22 -0.38; O -2.00 -1.14 1.34; O 1.83 -0.15 -1.94; O 0.17 -2.76 -0.23; Zn 1.57 -1.17 2.21; O -1.17 2.64 0.65; O -1.67 -1.64 -2.24; In -2.83 -1.48 -0.57; O 0.78 2.62 -1.98", "imaginary_wavenumber_cm⁻¹": 709}, "end": {"hydrogen_is": "one H on metal and a hydroxyl", "hydrogen": [{"nearest_O_Å": 2.523, "its_metals": "Zn at 1.68 Å (4 O), In at 2.22 Å (5 O)", "other_H_Å": 1.789, "Bader_charge_e": -0.45}, {"nearest_O_Å": 0.977, "next_O_Å": 2.41, "between_those_O_Å": 3.16, "nearest_O's_metals": "Zn at 2.05 Å (4 O), In at 2.28 Å (6 O), In at 2.41 Å (6 O)", "other_H_Å": 1.789, "Bader_charge_e": 0.57}]}, "end_over_the_start_eV": {"r²SCAN": 0.28, "HSE06": 0.35, "DD-PBE0": 0.34, "HISS": 0.44, "HSE06, relaxed": 0.33}, "barrier_eV": {"r²SCAN": 0.63, "HSE06": 0.71, "DD-PBE0": 0.71, "HISS": 0.81, "HSE06, relaxed": 0.7}, "barrier's_range_across_methods": {"eV": 0.19, "percent_of_their_mean": 26}, "zero-point_change_eV": -0.03, "rates": {"100 °C": {"prefactor_THz": 11.0, "log10_of_the_rate_per_second": {"r²SCAN": 4.6, "HSE06": 3.4, "DD-PBE0": 3.4, "HISS": 2.1, "HSE06, relaxed": 3.6}, "range_in_decades": 2.5, "H's_rate_over_D's": 2.3}, "250 °C": {"prefactor_THz": 6.0, "log10_of_the_rate_per_second": {"r²SCAN": 6.8, "HSE06": 5.9, "DD-PBE0": 5.9, "HISS": 5.0, "HSE06, relaxed": 6.0}, "range_in_decades": 1.8, "H's_rate_over_D's": 2.1}, "400 °C": {"prefactor_THz": 4.1, "log10_of_the_rate_per_second": {"r²SCAN": 7.9, "HSE06": 7.3, "DD-PBE0": 7.3, "HISS": 6.5, "HSE06, relaxed": 7.4}, "range_in_decades": 1.4, "H's_rate_over_D's": 2.0}}}]}], "note_on_the_runs": "A run of rough relaxations has up to four, with the time of all and the steps of the longest.", "run_times": ["rough r²SCAN relaxations of a search, in our DFT code, 9 runs (176 atoms): 126 to 569 s each on 8 vCPUs (AMD EPYC).", "rough r²SCAN bands, with their saddles and descents, in our DFT code, 35 runs (176 atoms): 145 to 3,168 s each on 8 vCPUs (AMD EPYC, Intel Xeon).", "r²SCAN saddle search and single point, in our DFT code, 3 runs (176 atoms): 245 to 327 s each on 8 vCPUs (AMD EPYC).", "single points in HSE06, DD-PBE0, HISS, with the search for lower states, in our DFT code, 6 runs (176 atoms): 41 to 63 s each on one H200.", "HSE06 saddle search and single point, in our DFT code, 3 runs (176 atoms): 30 to 36 s each on one H200.", "r²SCAN relaxation and single point, in our DFT code, 3 runs (176 atoms): 253 to 345 s each on 8 vCPUs (AMD EPYC).", "HSE06 relaxation and single point, in our DFT code, 3 runs (176 atoms): 28 to 40 s each on one H200.", "the whole cell's rough r²SCAN force constants, by finite differences, in our DFT code, 4 runs (176 atoms): 190 to 230 s each on one H200."]}